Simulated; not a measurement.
{"material": "P6₃/mmc V₂AlC(0001) on Pmn2₁ Ag₃AsS₄(010)", "family": "metals on semiconductors and insulators", "design": {"substrate": "Ag3AsS4", "film": "V2AlC", "fit": 1}, "method": "One abrupt interface between two stoichiometric slabs in vacuum, at 0 K, with the film strained to the substrate. Indices are on the axes of each space group's standard setting. Each crystal was relaxed beforehand in r²SCAN+rVV10 in VASP. The learned potential PET-MAD ranked its faces and endings, and with D3 chose the arrangement, and but for magnetic metals and some other magnets set the film's thinning and inner displacements and each slab's far face, which DFT holds as they are. r²SCAN+rVV10 in our DFT code (PAW, 480 eV, dipole correction) relaxed up to 6 Å on each side of the interface, and the same atoms of each slab alone, for up to three pairs of endings. The values are those of the pair with the highest work of separation less the cost of its two cuts, which is the potential's less what the bare slabs gain in DFT. Band edges are those of the unstrained bulk crystals in HSE06, plus any spin–orbit shift from r²SCAN in VASP, lined up by the atoms' potentials in each slab's middle, and followed to the interface along any field there.", "check_against_measurements": {"summary": "The barriers were compared with published measurements on 249 pairs, whatever face was measured and with a pair's two barriers related by its measured gap, and were 0.45 eV off for electrons and 0.53 for holes (root mean square), with the largest misses on wide gaps. Their differences between two substrates under one metal beat predicting none, though for electrons only narrowly without the gaps of over 5 eV, but those between two metals on one substrate didn't: they were 0.44 eV off against 0.38, though 70% of those measured at 0.2 eV or more had the right sign. The works were compared with those of 62 pairs, mostly from liquid drops on ceramics or glass and then raised by 28% (the median by which the solid metals' calculated surface energies exceed their liquids' measured surface tensions), and were 0.76 J/m² too high on average, most of all on nitrides, SiC and diamond, and their differences were worse than predicting none (1.04 against 0.54 J/m²). The dipole is unchecked. Where two metals' barriers were calculated to differ by 0.65 eV or more, the measured difference was typically a third of that, so a ranking of metals is the calculation's, and may not hold in real contacts. The 25 electron barriers that were calculated at 0.6 eV or less, with 1.5 eV or more for holes, were 0.5 eV too low on average. About a fifth of the library was added after this comparison: most of its magnets, ordered alloys and semimetals, every crystal of over 24 atoms, and those with Pr, Nd or a noble gas. Eleven electron barriers with those metals, seven of them Cr's, were then 0.77 eV off, or 0.43 without Cr on BN, which was 2.2 eV too low. Three more were stopped unfinished.", "properties": {"electron barrier": {"bar": "missed, with an error in a change of substrate of 0.63 eV, against a bar of 0.40 and 1.31 for predicting no change", "least_change_taken_as_resolved": "0.65 eV"}, "hole barrier": {"bar": "missed, with an error in a change of substrate of 0.80 eV, against a bar of 0.40 and 1.71 for predicting no change", "least_change_taken_as_resolved": "0.8 eV"}}, "failed": {"a barrier's change between two metals on one substrate": "an error of 0.44 eV, against a bar of 0.40 and 0.38 for predicting no change", "work of separation": "an error in a change of 1.04 J/m², against a bar of 0.45 and 0.54 for predicting no change"}}, "known_limit": "Against measurements of liquid metals on crystals with a gap, this method's works of separation did worse than predicting no change. They are those of ideal, clean faces, and can be many times the measured ones, above all on diamond, SiC and nitrides.", "warnings": ["Nothing tests how far the two crystals would react in time, or whether this interface could be grown. Other faces, endings or oxygen contents can give very different values."], "caution": "Some of these results are doubtful; see the notes after them.", "substrate": {"formula": "Ag3AsS4", "space_group": "Pmn2_1", "lattice_lengths_A": [7.725, 6.966, 6.558], "face": "(010)", "cells_in_the_ending": 1, "outer_planes_before_relaxing": "S₂, Ag₂ at 0.3 Å, AgAsS at 1.2 Å, S at 1.7 Å", "on_the_relaxed_bare_face": "each element's outermost atom lies at a depth of 0.0 Å for S, 0.9 Å for Ag and 1.1 Å for As", "hse06_gap_eV": 1.59, "r2scan_rvv10_gap_without_spin_orbit_coupling_eV": 0.87, "spin_orbit_coupling_included": true, "bare_ionisation_energy_eV": 6.25, "bare_electron_affinity_eV": 4.66}, "film": {"formula": "V2AlC", "space_group": "P6_3/mmc", "lattice_lengths_A": [2.88, 2.88, 13.097], "face": "(0001)", "cells_in_the_ending": 1, "outer_planes_before_relaxing": "V, C at 1.1 Å, V at 2.3 Å", "on_the_relaxed_bare_face": "each element's outermost atom lies at a depth of 0.0 Å for V, 1.0 Å for C and 4.3 Å for Al", "note": "The lattice lengths are the unstrained crystal's, and the bare levels the strained film's.", "bare_work_function_eV": 4.88}, "fit": "14 cells of V₂AlC(0001) on 2 of Ag₃AsS₄(010), with [5-4-10] along [100], in 101.3 Å² and 240 atoms; the film is strained by +1.4% and −0.6% in the plane and −0.2% along its normal", "values": {"electron_barrier_eV": 0.66, "hole_barrier_eV": 0.93, "work_of_separation_J_per_m2": 3.49, "shortest_distance_across_A": 2.26, "interface_dipole_eV": -0.44}, "standard_errors": {}, "definitions": {"electron_barrier_eV": "The substrate's conduction edge less the Fermi level.", "hole_barrier_eV": "The Fermi level less the substrate's valence edge.", "work_of_separation_J_per_m2": "The energy to part the interface into two relaxed slabs, with the film still strained.", "shortest_distance_across_A": "The shortest distance between an atom of the substrate and one of the film.", "interface_dipole_eV": "How far joining raises the film's levels against the substrate's, from where a common vacuum level puts them."}, "search": ["the learned potential PET-MAD, with D3's dispersion, relaxed 32 placings of 2 pairs of endings, and has a work of separation of 3.88 J/m² for this one", "Ag₃AsS₄ ends, before relaxing and in one cell of its face, in S₂, Ag₂ at 0.3 Å, AgAsS at 1.2 Å, S at 1.7 Å", "V₂AlC ends, before relaxing and in one cell of its face, in V, C at 1.1 Å, V at 2.3 Å"], "other_endings": [], "bonding": "shortest distance across 2.26 Å (V–S, the film's atom first); contacts within 1.17 times their covalent radii and 0.7 Å of both atoms' shortest: V–S 14.8 per nm² at 2.26–2.45 Å, V–As 3.0 per nm² at 2.46–2.55 Å, V–Ag 17.8 per nm² at 2.71–3.11 Å", "structure": {"cell_A": [[0.0, 7.725, 0.0], [-13.116, 0.0, 0.0], [0.0, 0.0, 51.84]], "symbols": "S S Ag Ag As S Ag S S Ag S As Ag Ag S S S S Ag Ag As S Ag S S Ag S As Ag Ag S S S S Ag Ag As S Ag S S Ag S As Ag Ag S S S S Ag Ag As S Ag S S Ag S As Ag Ag S S S S Ag Ag As S Ag S S Ag S As Ag Ag S S S S Ag Ag As S Ag S S Ag S As Ag Ag S S S S Ag Ag As S Ag S S Ag S As Ag Ag S S S S Ag Ag As S Ag S S Ag S As Ag Ag S S Al V C V Al V C V Al V C V Al V C V Al V C V Al V C V Al V C V Al V C V Al V C V Al V C V Al V C V Al V C V Al V C V Al V C V Al V C V Al V C V Al V C V Al V C V Al V C V Al V C V Al V C V Al V C V Al V C V Al V C V Al V C V Al V C V Al V C V Al V C V", "substrate_atoms": 128, "positions_from_the_learned_potential_A": [[-0.45, 2.11, 6.52], [-0.45, 5.63, 6.53], [-2.66, 1.76, 7.49], [-2.66, 5.95, 7.49], [-6.34, 3.87, 7.65], [-4.15, 3.86, 7.59], [-0.17, 0.01, 7.94], [-4.08, 0.0, 8.46], [-0.66, 3.86, 9.69], [-3.27, 3.86, 10.0], [-0.9, 7.72, 10.39], [-3.09, 7.72, 10.43], [-6.22, 2.12, 11.19], [-6.22, 5.61, 11.19], [-3.77, 1.78, 11.5], [-3.77, 5.94, 11.5], [-0.49, 2.08, 13.62], [-0.49, 5.64, 13.62], [-2.94, 1.75, 13.93], [-2.94, 5.98, 13.93], [-6.37, 3.86, 14.73], [-4.19, 3.86, 14.73], [-0.02, 0.0, 14.99], [-4.0, 0.0, 15.37], [-0.73, 3.86, 16.72], [-3.3, 3.86, 17.1], [-0.91, 0.0, 17.35], [-3.09, 0.0, 17.36], [-6.22, 2.12, 18.16], [-6.22, 5.61, 18.16], [-3.77, 1.78, 18.46], [-3.77, 5.94, 18.46], [-0.49, 2.08, 20.59], [-0.49, 5.64, 20.59], [-2.94, 1.75, 20.9], [-2.94, 5.98, 20.9], [-6.37, 3.86, 21.69], [-4.19, 3.86, 21.7], [-0.02, 0.0, 21.95], [-4.0, 0.0, 22.33], [-0.73, 3.86, 23.68], [-3.3, 3.86, 24.07], [-0.91, 0.0, 24.32], [-3.09, 0.0, 24.33], [-6.22, 2.12, 25.12], [-6.22, 5.61, 25.12], [-3.77, 1.78, 25.43], [-3.77, 5.94, 25.43], [-0.49, 2.08, 27.56], [-0.49, 5.64, 27.56], [-3.2, 1.54, 27.98], [-3.21, 6.1, 27.95], [-6.35, 3.88, 28.63], [-4.2, 3.85, 28.86], [-12.72, 0.06, 28.56], [-3.27, 7.67, 30.0], [-1.01, 3.84, 30.44], [-2.3, 5.19, 32.06], [-0.22, 7.16, 32.65], [-3.19, 0.06, 32.43], [-6.94, 2.03, 32.22], [-7.72, 5.97, 32.15], [-4.2, 2.78, 32.7], [-5.15, 5.6, 32.7], [-7.01, 2.11, 6.52], [-7.01, 5.63, 6.53], [-9.21, 1.76, 7.49], [-9.22, 5.95, 7.49], [-12.9, 3.87, 7.65], [-10.71, 3.86, 7.59], [-6.73, 0.01, 7.94], [-10.64, 0.0, 8.46], [-7.22, 3.86, 9.69], [-9.83, 3.86, 10.0], [-7.46, 7.72, 10.39], [-9.65, 7.72, 10.43], [-12.78, 2.12, 11.19], [-12.78, 5.61, 11.19], [-10.33, 1.78, 11.5], [-10.33, 5.94, 11.5], [-7.05, 2.08, 13.62], [-7.05, 5.64, 13.62], [-9.5, 1.75, 13.93], [-9.5, 5.98, 13.93], [-12.93, 3.86, 14.73], [-10.74, 3.86, 14.73], [-6.58, 0.0, 14.99], [-10.56, 0.0, 15.37], [-7.28, 3.86, 16.72], [-9.86, 3.86, 17.1], [-7.47, 0.0, 17.35], [-9.65, 0.0, 17.36], [-12.78, 2.12, 18.16], [-12.78, 5.61, 18.16], [-10.33, 1.78, 18.46], [-10.33, 5.94, 18.46], [-7.05, 2.08, 20.59], [-7.05, 5.64, 20.59], [-9.5, 1.75, 20.9], [-9.5, 5.98, 20.9], [-12.93, 3.86, 21.69], [-10.74, 3.86, 21.7], [-6.58, 0.0, 21.95], [-10.56, 0.0, 22.33], [-7.28, 3.86, 23.68], [-9.86, 3.86, 24.07], [-7.47, 0.0, 24.32], [-9.65, 0.0, 24.33], [-12.78, 2.12, 25.12], [-12.78, 5.61, 25.12], [-10.33, 1.78, 25.43], [-10.33, 5.94, 25.43], [-7.05, 2.08, 27.56], [-7.05, 5.64, 27.56], [-9.53, 1.76, 27.81], [-9.49, 5.5, 27.81], [-12.92, 3.86, 28.59], [-10.79, 3.76, 29.09], [-5.57, 7.72, 28.69], [-10.44, 7.34, 29.27], [-7.42, 3.9, 30.57], [-9.55, 3.8, 32.09], [-7.31, 0.14, 30.63], [-9.27, 1.12, 30.31], [-1.24, 2.08, 32.1], [-12.38, 4.45, 32.13], [-11.37, 1.82, 32.66], [-10.35, 6.61, 32.69], [-12.43, 4.46, 45.32], [-11.19, 3.35, 43.11], [-12.75, 2.79, 42.0], [-12.44, 4.45, 40.87], [-11.19, 3.33, 38.72], [-12.44, 4.46, 36.55], [-12.75, 2.81, 35.43], [-11.16, 3.31, 34.37], [-10.56, 6.66, 45.32], [-9.31, 5.55, 43.11], [-10.87, 5.0, 42.0], [-10.56, 6.65, 40.87], [-9.32, 5.54, 38.72], [-10.56, 6.66, 36.58], [-10.86, 5.01, 35.47], [-9.3, 5.55, 34.39], [-11.5, 1.7, 45.32], [-10.25, 0.59, 43.11], [-11.81, 0.04, 42.0], [-11.5, 1.69, 40.87], [-10.26, 0.58, 38.72], [-11.51, 1.69, 36.57], [-11.79, 0.04, 35.43], [-10.25, 0.58, 34.33], [-7.75, 6.11, 45.32], [-6.5, 5.0, 43.11], [-8.06, 4.45, 42.0], [-7.75, 6.1, 40.87], [-6.51, 4.99, 38.72], [-7.76, 6.1, 36.6], [-8.07, 4.43, 35.53], [-6.5, 5.04, 34.42], [-8.69, 1.15, 45.32], [-7.44, 0.03, 43.11], [-9.0, 7.21, 42.0], [-8.69, 1.14, 40.87], [-7.44, 0.02, 38.72], [-8.71, 1.12, 36.6], [-8.98, 7.21, 35.46], [-7.43, 0.09, 34.36], [-9.62, 3.9, 45.32], [-8.38, 2.79, 43.11], [-9.94, 2.24, 42.0], [-9.63, 3.9, 40.87], [-8.38, 2.78, 38.72], [-9.65, 3.9, 36.61], [-9.93, 2.25, 35.48], [-8.35, 2.81, 34.46], [-4.94, 5.56, 45.32], [-3.69, 4.45, 43.11], [-5.25, 3.9, 42.0], [-4.94, 5.55, 40.87], [-3.7, 4.44, 38.72], [-4.93, 5.56, 36.59], [-5.26, 3.91, 35.5], [-3.77, 4.43, 34.3], [-5.88, 0.59, 45.32], [-4.63, 7.21, 43.11], [-6.19, 6.66, 42.0], [-5.88, 0.58, 40.87], [-4.63, 7.2, 38.72], [-5.87, 0.57, 36.59], [-6.21, 6.67, 35.47], [-4.62, 7.19, 34.32], [-6.81, 3.35, 45.32], [-5.56, 2.24, 43.11], [-7.13, 1.69, 42.0], [-6.82, 3.34, 40.87], [-5.57, 2.23, 38.72], [-6.8, 3.34, 36.62], [-7.14, 1.68, 35.54], [-5.55, 2.25, 34.45], [-2.13, 5.01, 45.32], [-0.88, 3.9, 43.11], [-2.44, 3.35, 42.0], [-2.13, 5.0, 40.87], [-0.89, 3.89, 38.72], [-2.15, 5.02, 36.53], [-2.45, 3.35, 35.42], [-0.9, 3.9, 34.38], [-3.07, 0.04, 45.32], [-1.82, 6.66, 43.11], [-3.38, 6.1, 42.0], [-3.07, 0.03, 40.87], [-1.82, 6.64, 38.72], [-3.05, 0.04, 36.55], [-3.39, 6.12, 35.42], [-1.79, 6.7, 34.3], [-4.0, 2.8, 45.32], [-2.75, 1.69, 43.11], [-4.32, 1.14, 42.0], [-4.01, 2.79, 40.87], [-2.76, 1.68, 38.72], [-3.97, 2.81, 36.59], [-4.31, 1.14, 35.48], [-2.82, 1.69, 34.29], [-0.26, 7.21, 45.32], [-12.12, 6.1, 43.11], [-0.57, 5.55, 42.0], [-0.26, 7.21, 40.87], [-12.13, 6.09, 38.72], [-0.25, 7.2, 36.54], [-0.57, 5.55, 35.42], [-12.08, 6.12, 34.3], [-1.19, 2.25, 45.32], [-13.06, 1.14, 43.11], [-1.51, 0.59, 42.0], [-1.19, 2.24, 40.87], [-13.07, 1.13, 38.72], [-1.2, 2.22, 36.53], [-1.5, 0.59, 35.41], [-13.02, 1.11, 34.3]], "relaxed_positions_A": [[-0.45, 2.11, 6.52], [-0.45, 5.63, 6.53], [-2.66, 1.76, 7.49], [-2.66, 5.95, 7.49], [-6.34, 3.87, 7.65], [-4.15, 3.86, 7.59], [-0.17, 0.01, 7.94], [-4.08, 0.0, 8.46], [-0.66, 3.86, 9.69], [-3.27, 3.86, 10.0], [-0.9, 7.72, 10.39], [-3.09, 7.72, 10.43], [-6.22, 2.12, 11.19], [-6.22, 5.61, 11.19], [-3.77, 1.78, 11.5], [-3.77, 5.94, 11.5], [-0.49, 2.08, 13.62], [-0.49, 5.64, 13.62], [-2.94, 1.75, 13.93], [-2.94, 5.98, 13.93], [-6.37, 3.86, 14.73], [-4.19, 3.86, 14.73], [-0.02, 0.0, 14.99], [-4.0, 0.0, 15.37], [-0.73, 3.86, 16.72], [-3.3, 3.86, 17.1], [-0.91, 0.0, 17.35], [-3.09, 0.0, 17.36], [-6.22, 2.12, 18.16], [-6.22, 5.61, 18.16], [-3.77, 1.78, 18.46], [-3.77, 5.94, 18.46], [-0.49, 2.08, 20.59], [-0.49, 5.64, 20.59], [-2.94, 1.75, 20.9], [-2.94, 5.98, 20.9], [-6.37, 3.86, 21.69], [-4.19, 3.86, 21.7], [-0.02, 0.0, 21.95], [-4.0, 0.0, 22.33], [-0.73, 3.86, 23.68], [-3.3, 3.86, 24.07], [-0.91, 0.0, 24.32], [-3.09, 0.0, 24.33], [-6.22, 2.12, 25.12], [-6.22, 5.61, 25.12], [-3.77, 1.78, 25.43], [-3.77, 5.94, 25.43], [-0.49, 2.08, 27.56], [-0.49, 5.64, 27.56], [-3.19, 1.71, 27.91], [-3.21, 5.95, 27.86], [-6.38, 3.87, 28.66], [-4.24, 3.84, 28.93], [-13.51, 0.01, 29.1], [-3.01, 7.65, 29.65], [-1.03, 3.87, 30.43], [-2.33, 5.27, 32.03], [-0.24, 7.18, 32.71], [-3.18, 0.11, 32.53], [-7.01, 1.72, 32.24], [-7.7, 6.01, 32.15], [-4.16, 2.82, 32.76], [-5.16, 5.67, 32.75], [-7.01, 2.11, 6.52], [-7.01, 5.63, 6.53], [-9.21, 1.76, 7.49], [-9.22, 5.95, 7.49], [-12.9, 3.87, 7.65], [-10.71, 3.86, 7.59], [-6.73, 0.01, 7.94], [-10.64, 0.0, 8.46], [-7.22, 3.86, 9.69], [-9.83, 3.86, 10.0], [-7.46, 7.72, 10.39], [-9.65, 7.72, 10.43], [-12.78, 2.12, 11.19], [-12.78, 5.61, 11.19], [-10.33, 1.78, 11.5], [-10.33, 5.94, 11.5], [-7.05, 2.08, 13.62], [-7.05, 5.64, 13.62], [-9.5, 1.75, 13.93], [-9.5, 5.98, 13.93], [-12.93, 3.86, 14.73], [-10.74, 3.86, 14.73], [-6.58, 0.0, 14.99], [-10.56, 0.0, 15.37], [-7.28, 3.86, 16.72], [-9.86, 3.86, 17.1], [-7.47, 0.0, 17.35], [-9.65, 0.0, 17.36], [-12.78, 2.12, 18.16], [-12.78, 5.61, 18.16], [-10.33, 1.78, 18.46], [-10.33, 5.94, 18.46], [-7.05, 2.08, 20.59], [-7.05, 5.64, 20.59], [-9.5, 1.75, 20.9], [-9.5, 5.98, 20.9], [-12.93, 3.86, 21.69], [-10.74, 3.86, 21.7], [-6.58, 0.0, 21.95], [-10.56, 0.0, 22.33], [-7.28, 3.86, 23.68], [-9.86, 3.86, 24.07], [-7.47, 0.0, 24.32], [-9.65, 0.0, 24.33], [-12.78, 2.12, 25.12], [-12.78, 5.61, 25.12], [-10.33, 1.78, 25.43], [-10.33, 5.94, 25.43], [-7.05, 2.08, 27.56], [-7.05, 5.64, 27.56], [-9.53, 1.75, 27.82], [-9.53, 5.62, 27.9], [-12.93, 3.86, 28.57], [-10.8, 3.83, 29.18], [-5.45, 7.74, 28.65], [-10.76, 7.59, 29.06], [-7.34, 3.81, 30.68], [-9.5, 3.77, 32.13], [-7.42, 0.01, 30.39], [-9.39, 1.02, 30.32], [-1.3, 2.09, 32.08], [-12.43, 4.44, 32.15], [-11.41, 1.86, 32.72], [-10.34, 6.63, 32.72], [-12.44, 4.49, 45.38], [-11.19, 3.38, 43.18], [-12.75, 2.83, 42.06], [-12.44, 4.48, 40.93], [-11.2, 3.37, 38.79], [-12.44, 4.49, 36.61], [-12.76, 2.84, 35.5], [-11.18, 3.35, 34.42], [-10.57, 6.69, 45.38], [-9.32, 5.58, 43.18], [-10.88, 5.03, 42.06], [-10.57, 6.68, 40.93], [-9.32, 5.57, 38.79], [-10.58, 6.69, 36.62], [-10.86, 5.03, 35.52], [-9.29, 5.59, 34.44], [-11.5, 1.73, 45.38], [-10.25, 0.62, 43.18], [-11.82, 0.07, 42.06], [-11.51, 1.72, 40.93], [-10.26, 0.61, 38.79], [-11.52, 1.72, 36.6], [-11.8, 0.07, 35.47], [-10.23, 0.62, 34.39], [-7.76, 6.14, 45.38], [-6.51, 5.03, 43.18], [-8.07, 4.48, 42.06], [-7.76, 6.13, 40.93], [-6.51, 5.02, 38.79], [-7.77, 6.12, 36.65], [-8.07, 4.46, 35.58], [-6.52, 5.08, 34.48], [-8.69, 1.18, 45.38], [-7.44, 0.07, 43.18], [-9.01, 7.24, 42.06], [-8.69, 1.17, 40.93], [-7.45, 0.05, 38.79], [-8.73, 1.15, 36.65], [-8.98, 7.23, 35.53], [-7.43, 0.13, 34.48], [-9.63, 3.94, 45.38], [-8.38, 2.82, 43.18], [-9.94, 2.27, 42.06], [-9.63, 3.93, 40.93], [-8.39, 2.81, 38.79], [-9.64, 3.93, 36.64], [-9.92, 2.28, 35.52], [-8.32, 2.82, 34.5], [-4.95, 5.59, 45.38], [-3.7, 4.48, 43.18], [-5.26, 3.93, 42.06], [-4.95, 5.58, 40.93], [-3.7, 4.47, 38.79], [-4.95, 5.58, 36.65], [-5.26, 3.94, 35.53], [-3.75, 4.47, 34.36], [-5.88, 0.62, 45.38], [-4.63, 7.24, 43.18], [-6.19, 6.69, 42.06], [-5.88, 0.62, 40.93], [-4.64, 7.23, 38.79], [-5.87, 0.61, 36.66], [-6.21, 6.7, 35.55], [-4.64, 7.23, 34.42], [-6.82, 3.38, 45.38], [-5.57, 2.27, 43.18], [-7.13, 1.72, 42.06], [-6.82, 3.37, 40.93], [-5.58, 2.26, 38.79], [-6.81, 3.38, 36.67], [-7.14, 1.71, 35.62], [-5.59, 2.28, 34.48], [-2.13, 5.04, 45.38], [-0.89, 3.93, 43.18], [-2.45, 3.38, 42.06], [-2.14, 5.03, 40.93], [-0.89, 3.92, 38.79], [-2.15, 5.05, 36.6], [-2.45, 3.39, 35.51], [-0.9, 3.94, 34.45], [-3.07, 0.07, 45.38], [-1.82, 6.69, 43.18], [-3.38, 6.14, 42.06], [-3.07, 0.06, 40.93], [-1.83, 6.68, 38.79], [-3.07, 0.08, 36.62], [-3.4, 6.16, 35.5], [-1.81, 6.72, 34.37], [-4.01, 2.83, 45.38], [-2.76, 1.72, 43.18], [-4.32, 1.17, 42.06], [-4.01, 2.82, 40.93], [-2.77, 1.71, 38.79], [-3.99, 2.86, 36.64], [-4.32, 1.19, 35.54], [-2.81, 1.74, 34.39], [-0.26, 7.25, 45.38], [-12.13, 6.14, 43.18], [-0.57, 5.58, 42.06], [-0.26, 7.24, 40.93], [-12.13, 6.12, 38.79], [-0.25, 7.22, 36.59], [-0.58, 5.58, 35.5], [-12.1, 6.13, 34.35], [-1.2, 2.28, 45.38], [-13.06, 1.17, 43.18], [-1.51, 0.62, 42.06], [-1.2, 2.27, 40.93], [-13.07, 1.16, 38.79], [-1.2, 2.26, 36.6], [-1.51, 0.62, 35.5], [-13.05, 1.16, 34.36]], "largest_force_eV_per_A": 0.055}, "notes_on_the_results": {"warnings": ["The joined cell has rearranged, moving an atom of Ag in Ag₃AsS₄ by 2.0 Å, and another search could end elsewhere.", "The crystals have begun to react or mix, and the values include that. These atoms have lost at least half of their shortest bonds to their own crystal, and are bonded to the other: 2 S of Ag₃AsS₄ (from As to V), 1 As of Ag₃AsS₄ (from S to V) and 2 S of Ag₃AsS₄ (from Ag to V)."]}, "run_times": ["structure search with the learned potential PET-MAD and D3 (240 atoms): 431 s on 16 vCPUs (Intel Xeon).", "r²SCAN+rVV10 potentials and edges of a bulk crystal in our DFT code (16 atoms): 13 s on 16 vCPUs (AMD EPYC).", "HSE06 band edges of a bulk crystal in our DFT code (16 atoms): 12 s on 16 vCPUs (Intel Xeon).", "r²SCAN+rVV10 relaxation of a slab in our DFT code, 3 runs (112 to 240 atoms): 39 to 1,122 s each on 16 vCPUs (AMD EPYC).", "r²SCAN+rVV10 single point of a slab in our DFT code (240 atoms): 726 s on 60 vCPUs (AMD EPYC).", "r²SCAN+rVV10 single point of a slab in our DFT code, 2 runs (112 to 128 atoms): 60 to 241 s each on 16 vCPUs (AMD EPYC, Intel Xeon)."]}